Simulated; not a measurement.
{"material": "amorphous Si₆₄Y₃₆ oxynitride with 6% N", "family": "silicate, aluminate and oxynitride glasses", "design": {"Al": 0, "Mg": 0, "Sr": 0, "La": 0, "Y": 36, "Sc": 0, "Ta": 0, "Ti": 0, "nitrogen": 6}, "nominal_atomic_percent": {"Si": 23.13, "Y": 13.01, "O": 60.03, "N": 3.83}, "method": "One small cell of this glass, which a learned potential quenched from the melt. r²SCAN in the DFT code relaxed the atoms without spin, in a cell whose volume the potential had set, and HSE06 was run on the result. A gap lies between a cell's highest filled and lowest empty levels at Γ, so tail and defect states count. The formation energy is from the elements' crystals and O₂ and N₂ molecules, with no correction. The quench is many orders of magnitude faster than any real melt's, and the glass has no hydrogen or pores, so a deposited film may be denser or lighter. This composition may crystallise, unmix or lose nitrogen when it is really melted.", "check_against_measurements": "None of these values has been checked against measurements.", "atoms_in_the_cell": {"N": 3, "O": 50, "Si": 19, "Y": 11}, "shows_crystalline_order": false, "formation_energy_ev_per_atom": -3.108, "r2scan_gap_ev": 4.248, "hse06_gap_ev": 5.279, "relaxation": {"converged": true, "steps": 8, "energy_change_ev": -0.151, "largest_force_left_ev_per_angstrom": 0.056}, "structure_from_the_learned_potential": {"cubic_cell_side_angstrom": 10.452, "positions_angstrom": {"N": [[4.089, 6.031, 4.756], [8.805, 4.207, 10.375], [4.061, 1.13, 3.002]], "O": [[5.96, 9.938, 1.64], [0.169, 0.316, 2.646], [4.476, 4.073, 6.767], [7.52, 6.407, 3.464], [7.201, 1.956, 0.356], [3.771, 1.331, 7.368], [5.708, 2.174, 5.423], [0.637, 0.329, 7.545], [3.389, 9.508, 1.269], [8.464, 9.917, 10.342], [0.733, 2.719, 6.39], [2.553, 5.893, 2.335], [6.786, 4.273, 1.8], [3.519, 4.59, 9.386], [9.329, 2.147, 8.235], [0.564, 4.143, 8.678], [0.843, 8.162, 7.113], [2.085, 2.637, 2.028], [9.736, 5.742, 1.757], [2.433, 9.919, 5.755], [8.06, 9.57, 6.659], [8.756, 2.64, 2.245], [5.192, 6.342, 2.414], [4.133, 7.114, 10.156], [2.09, 4.806, 6.24], [7.328, 6.526, 0.781], [2.574, 2.755, 4.593], [6.808, 8.559, 8.622], [7.517, 10.333, 4.069], [5.132, 10.437, 9.315], [0.203, 2.295, 0.096], [9.67, 9.062, 4.566], [0.656, 9.229, 0.293], [9.136, 8.762, 1.988], [9.504, 7.29, 10.134], [5.546, 9.084, 6.208], [4.216, 3.93, 2.942], [9.307, 1.093, 5.708], [0.919, 8.013, 2.961], [2.873, 1.421, 9.688], [9.352, 5.888, 5.902], [2.766, 9.531, 8.388], [7.032, 7.073, 6.357], [1.781, 6.586, 9.5], [6.382, 2.547, 7.954], [0.459, 4.36, 4.123], [3.663, 6.444, 7.515], [8.465, 5.814, 8.243], [4.55, 9.128, 3.667], [7.029, 4.468, 6.244]], "Si": [[6.731, 5.829, 2.172], [7.95, 5.708, 6.736], [3.875, 5.504, 3.143], [1.679, 9.52, 7.098], [1.398, 3.674, 5.23], [5.945, 3.24, 6.581], [3.323, 6.151, 9.123], [8.597, 10.16, 5.222], [4.481, 10.105, 2.373], [7.819, 3.27, 1.049], [9.557, 8.826, 0.347], [6.804, 8.568, 7.05], [10.222, 1.53, 6.955], [8.844, 5.925, 0.373], [3.674, 5.412, 6.236], [10.37, 9.252, 3.067], [3.693, 0.395, 8.7], [9.934, 3.22, 9.418], [3.313, 2.592, 3.099]], "Y": [[9.834, 6.466, 3.885], [4.343, 0.429, 5.308], [0.165, 6.367, 7.967], [0.223, 3.683, 1.97], [2.652, 3.119, 8.218], [7.165, 0.857, 8.9], [7.951, 0.471, 2.005], [5.705, 7.567, 4.479], [5.701, 8.513, 10.412], [1.701, 0.721, 0.931], [2.191, 7.603, 1.022]]}}, "structure_relaxed_by_dft": {"cubic_cell_side_angstrom": 10.452, "positions_angstrom": {"N": [[4.087, 5.989, 4.744], [8.866, 4.198, 10.425], [3.954, 1.099, 2.945]], "O": [[5.965, 9.952, 1.628], [0.17, 0.322, 2.66], [4.457, 4.057, 6.763], [7.523, 6.438, 3.476], [7.193, 1.971, 0.357], [3.781, 1.321, 7.349], [5.69, 2.175, 5.373], [0.663, 0.376, 7.572], [3.436, 9.454, 1.237], [8.485, 9.926, 10.351], [0.721, 2.729, 6.363], [2.58, 5.886, 2.314], [6.814, 4.283, 1.824], [3.564, 4.594, 9.386], [9.328, 2.173, 8.229], [0.606, 4.127, 8.71], [0.777, 8.2, 7.159], [2.057, 2.692, 2.017], [9.721, 5.769, 1.781], [2.377, 9.913, 5.741], [8.05, 9.559, 6.656], [8.741, 2.62, 2.245], [5.204, 6.335, 2.418], [4.133, 7.113, 10.135], [2.064, 4.815, 6.252], [7.332, 6.535, 0.79], [2.58, 2.793, 4.577], [6.826, 8.542, 8.628], [7.521, 10.347, 4.079], [5.137, 10.445, 9.275], [0.188, 2.248, 0.104], [9.678, 9.054, 4.583], [0.676, 9.23, 0.318], [9.142, 8.77, 2.008], [9.526, 7.284, 10.146], [5.534, 9.08, 6.222], [4.239, 3.91, 2.913], [9.292, 1.081, 5.725], [0.927, 8.011, 2.991], [2.885, 1.4, 9.689], [9.347, 5.897, 5.926], [2.781, 9.524, 8.363], [7.031, 7.063, 6.373], [1.789, 6.565, 9.488], [6.388, 2.534, 7.909], [0.455, 4.381, 4.108], [3.649, 6.443, 7.497], [8.465, 5.799, 8.264], [4.565, 9.135, 3.664], [7.021, 4.469, 6.247]], "Si": [[6.745, 5.845, 2.186], [7.947, 5.693, 6.756], [3.892, 5.481, 3.125], [1.664, 9.533, 7.11], [1.391, 3.686, 5.223], [5.932, 3.23, 6.531], [3.329, 6.144, 9.109], [8.591, 10.149, 5.231], [4.485, 10.091, 2.361], [7.821, 3.27, 1.059], [9.571, 8.832, 0.364], [6.805, 8.556, 7.058], [10.225, 1.545, 6.951], [8.841, 5.937, 0.384], [3.659, 5.399, 6.233], [10.384, 9.261, 3.091], [3.687, 0.394, 8.67], [9.965, 3.199, 9.425], [3.296, 2.603, 3.07]], "Y": [[9.827, 6.491, 3.909], [4.297, 0.419, 5.299], [0.175, 6.345, 7.948], [0.188, 3.691, 1.947], [2.705, 3.109, 8.235], [7.159, 0.898, 8.891], [7.955, 0.463, 2.021], [5.676, 7.561, 4.52], [5.647, 8.554, 10.373], [1.744, 0.727, 0.972], [2.186, 7.587, 1.016]]}}, "run_times": ["a learned potential's quench at 7 K/ps in LAMMPS, 4 melts to a run, 4 runs (399 to 401 atoms): 3,292 to 4,205 s each on 4 vCPUs (AMD EPYC).", "a learned potential's quench of 6 small cells in LAMMPS (83 atoms): 207 s on 4 vCPUs (AMD EPYC).", "r²SCAN relaxation, 6 runs (80 to 83 atoms): 30 to 98 s each on 16 vCPUs (Intel Xeon).", "r²SCAN single point, 6 runs (80 to 83 atoms): 6 to 21 s each on 16 vCPUs (AMD EPYC, Intel Xeon).", "HSE06 single point, 6 runs (80 to 83 atoms): 16 to 33 s each on 16 vCPUs (Intel Xeon)."]}